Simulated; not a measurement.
{"formula": "BaGa2Te4", "space_group": "P4/nbm", "property": "lattice thermal conductivity", "of": {"temperature_K": 600}, "method": {"name": "the phonons' Boltzmann equation with three-phonon, four-phonon and isotope scattering, and wave-like tunnelling between branches, on forces from r²SCAN+rVV10", "program": "The DFT code, phono3py 4.13 and FourPhonon 1.3, with our own scripts for the force constants", "known_error": "In our test of r²SCAN near 300 K on 44 crystals that are bonded in three dimensions, it lay typically 13% above single crystals' measured values and 50% above polycrystals', and one in ten was off by a factor of 2."}, "notes": ["The crystal is taken as perfectly ordered, and any mixing of its elements on one kind of site, as in a solid solution, would usually lower the conductivity, and greatly if their masses differ widely.", "The conductivity is a mean over directions, for the perfect lattice as it is at 0 K, whether or not that survives to this temperature.", "The force constants were fitted to the forces in 72 randomly displaced supercells, with Born charges found by perturbation theory with r²SCAN.", "The strongest bonds set the cubic forces' share, which says little of a loosely held atom.", "The carriers' medians are weighted by the heat that each mode carries, and that of the free path needn't be the product of the other two. These medians follow whichever modes still carry the heat, so more scattering can raise them.", "Branches are counted from the lowest at each wavevector.", "The phonons' mesh has 441 wavevectors, and a listed mode's share of the heat is that of all its equivalent wavevectors together. The modes nearest Γ also stand for the longer waves that the mesh misses, so their shares, and those of the lowest frequencies, depend on the mesh.", "Tunnelling between branches is in the conductivity, and is left out of the shares of the heat and of the medians.", "An element's sites are numbered in the order in which the structure lists them.", "Wavevectors q are in the reciprocal axes of the conventional cell.", "The values leave out spin–orbit coupling.", "The remaining notes are on the crystal's structure and ground state.", "Without spin–orbit coupling, a narrow gap in r²SCAN+rVV10 of a compound of Sb, Te, Hg or Tl can be too wide as well as too narrow.", "With spin–orbit coupling a gap in r²SCAN+rVV10 is usually too narrow, so it needn't be nearer the real one than the gap without."], "structure": {"origin_choice": 2, "cell": {"a": 8.495, "c": 6.73}, "sites": [["Ba", "2a", 0.25, 0.25, 0], ["Ga", "2c", 0.75, 0.25, 0], ["Ga", "2d", 0.75, 0.25, 0.5], ["Te", "8m", 0.0807, 0.9193, 0.2519]], "relaxed_in": "r²SCAN+rVV10", "starting_structure": "a guess, made by putting other elements into another crystal's structure, and relaxing or resizing it with learned potentials"}, "values": {"conductivity_W_per_m_K": 0.95, "conductivity_by_axis_W_per_m_K": {"a": 0.75, "b": 0.75, "c": 1.4}, "isotopically_pure_conductivity_W_per_m_K": 0.96, "conductivity_in_100_nm_grains_W_per_m_K": 0.75, "conductivity_by_axis_within_one_100_nm_grain_W_per_m_K": {"a": 0.6, "b": 0.6, "c": 1.0}, "frequency_below_which_heat_is_carried_in_100_nm_grains_cm-1": {"50%": 32, "90%": 97}, "percent_of_heat_by_the_lowest_three_branches_in_100_nm_grains": 56, "lattice_thermal_diffusivity_mm2_per_s": 0.8, "isochoric_heat_capacity_MJ_per_m3_K": 1.18, "heat_carriers": {"median_free_path_nm": 19, "median_speed_km_per_s": 1.5, "median_lifetime_ps": 11, "percent_of_heat_capacity_that_carries_half_the_heat": 1.1}, "frequency_below_which_heat_is_carried_cm-1": {"50%": 27, "90%": 88}, "percent_of_heat_by_frequency_cm-1": {"0 to 20": 31, "20 to 40": 38, "40 to 60": 12, "60 to 80": 6, "80 to 100": 5, "100 to 120": 1, "120 to 140": 0, "140 to 160": 0, "160 to 180": 0, "180 to 200": 3, "over 200": 3}, "percent_of_heat_by_branch": {"1": 18, "2": 25, "3": 22, "4": 7, "5": 3, "6": 1, "7 to 42": 24}, "modes_that_carry_the_most_heat": [{"branch": 3, "at": "q = (0, 0, 1/9)", "equivalent_wavevectors": 2, "frequency_cm-1": 19, "speed_km_per_s": 3.4, "lifetime_ps": 59, "percent_of_heat": 5.5}, {"branch": 3, "at": "q = (1/7, 0, 1/9)", "equivalent_wavevectors": 8, "frequency_cm-1": 23, "speed_km_per_s": 2.8, "lifetime_ps": 21, "percent_of_heat": 4.8}, {"branch": 2, "at": "q = (1/7, 0, 1/9)", "equivalent_wavevectors": 8, "frequency_cm-1": 14, "speed_km_per_s": 1.7, "lifetime_ps": 44, "percent_of_heat": 3.8}, {"branch": 3, "at": "q = (1/7, 0, 0)", "equivalent_wavevectors": 4, "frequency_cm-1": 15, "speed_km_per_s": 2.6, "lifetime_ps": 28, "percent_of_heat": 3.4}, {"branch": 2, "at": "q = (1/7, 0, 0)", "equivalent_wavevectors": 4, "frequency_cm-1": 9, "speed_km_per_s": 1.6, "lifetime_ps": 60, "percent_of_heat": 2.8}, {"branch": 3, "at": "q = (1/7, 1/7, 1/9)", "equivalent_wavevectors": 8, "frequency_cm-1": 27, "speed_km_per_s": 2.6, "lifetime_ps": 14, "percent_of_heat": 2.4}, {"branch": 2, "at": "q = (1/7, 1/7, 1/9)", "equivalent_wavevectors": 8, "frequency_cm-1": 17, "speed_km_per_s": 1.7, "lifetime_ps": 32, "percent_of_heat": 2.3}, {"branch": 1, "at": "q = (1/7, 0, 1/9)", "equivalent_wavevectors": 8, "frequency_cm-1": 13, "speed_km_per_s": 1.6, "lifetime_ps": 28, "percent_of_heat": 2.1}], "heat_capacity_weighted_anharmonic_linewidth_percent_of_frequency": 3.2, "cubic_forces_at_classical_thermal_displacements_percent_of_harmonic": 29, "four_phonon_percent_of_heat_carrying_phonons_scattering": 14, "tunnelling_percent_of_conductivity": 11}, "ground_state": {"method": "r²SCAN+rVV10", "program": "dft", "energy_above_hull_meV_per_atom": 0, "magnetic_order": "none"}, "notes_on_the_results": {"notes": ["The conductivity would be 17% higher without four-phonon scattering, and 1% lower in the relaxation-time approximation.", "Our own correction for the longest sound waves, which phono3py's mesh samples poorly, gives 12% of the conductivity.", "The grains' walls are taken to scatter every phonon. The conductivity in grains includes 0.11 W/(m K) of tunnelling, which was calculated again with the walls' scattering added to the modes' widths. The values by axis within one grain include tunnelling.", "Tunnelling isn't calculated again for the mean values without four-phonon scattering and with one isotope of each element, but is held at 0.11 W/(m K).", "By the fitted force constants, the lowest optical mode at Γ is 29 cm⁻¹, with 57% of its kinetic energy on Ba and 43% on Te; and the lowest mode of the waves that double the cell, at X, is 27 cm⁻¹, with 62% of its kinetic energy on Te, 20% on Ba and 18% on Ga (10% on Ga1). Under 40 cm⁻¹ the fit can be off by tens of cm⁻¹, and can hide a weak instability. A mode can be low because its atoms are heavy, so these shares needn't show which atom is held most loosely.", "A separate calculation of its harmonic spectrum, by frozen waves, found no imaginary mode at its own wavevectors."]}, "run_times": {"this_property": ["Drawing of randomly displaced supercells: 1 s on 4 vCPUs (AMD EPYC).", "r²SCAN+rVV10 single point, 76 runs: from 11 s (42 atoms, 4 k-points) to 88 s (70 atoms, 9 k-points) on 16 vCPUs (AMD EPYC), summing to 25 min.", "r²SCAN DFPT permittivity and Born charges with their ground state (14 atoms, 72 k-points, further k-points of its own for the field's response): 64 s on 16 vCPUs (AMD EPYC).", "phono3py and FourPhonon, phonon Boltzmann transport with three-phonon scattering and randomly sampled four-phonon processes, after a fit of force constants to given forces (14 atoms, 441 three-phonon q-points): 2.1 min on 16 vCPUs (AMD EPYC).", "Together these used 7.6 vCPU-hours."]}}